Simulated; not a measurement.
{"formula": "Cr(SH)S", "space_group": "Pnma", "property": "magnetic ground state among collinear orders", "method": {"name": "r²SCAN", "program": "dft", "known_error": "On insulators without a U in our tests, it told rightly whether a magnet has a net moment or is an antiferromagnet in 124 of 135, missed measured ordered moments by 0.4 μB on average, and gave an order to 9 of 22 that really have none. Its competing phases and elements may have used any of our builds. Put on one zero, their energies agreed within 0.13 meV per atom in nine of ten, but about one magnetic run in fifty ended in another state."}, "notes": ["The moments are spins alone, and a site's is that within a sphere whose radius is about 0.4 of its atom's shortest bond.", "A label such as S2 counts that element's sites, in the structure's order."], "caution": "Some of these results are doubtful; see the notes after them.", "structure": {"cell": {"a": 11.987, "b": 3.542, "c": 5.71}, "sites": [["Cr", "4c", 0.1237, 0.25, 0.0021], ["H", "4c", 0.3736, 0.25, 0.9296], ["S", "4c", 0.2956, 0.25, 0.7547], ["S", "4c", 0.4559, 0.25, 0.282]], "relaxed_in": "r²SCAN", "starting_structure": "a guess, made by putting other elements into another crystal's structure, and relaxing or resizing it with learned potentials"}, "values": {"magnetic_order": "ferromagnetic", "kind_of_order_is_decided_in_this_method": true, "net_moment_μB_per_formula_unit": 3.0, "magnetisation_T": 0.58, "site_moments_μB": {"Cr": 2.77, "S2": -0.09}, "list_of_orders": [{"order": "parallel spins", "energy_meV_per_magnetic_atom": 0}, {"order": "spins opposed in none of the Cr–Cr pairs at 3.45 Å and half at 4.52 Å", "energy_meV_per_magnetic_atom": 1.1}, {"order": "spins opposed in none of the Cr–Cr pairs at 3.45 Å and all at 4.52 Å", "energy_meV_per_magnetic_atom": 6.8}, {"order": "spins opposed in half of the Cr–Cr pairs at 3.45 Å and half at 4.52 Å", "energy_meV_per_magnetic_atom": 21}, {"order": "spins opposed in all of the Cr–Cr pairs at 3.45 Å and none at 4.52 Å", "energy_meV_per_magnetic_atom": 36}]}, "ground_state": {"method": "r²SCAN", "program": "dft", "energy_above_hull_meV_per_atom": 0}, "notes_on_the_results": {"notes": ["By their coarse meshes of k-points, the list's energies can be several meV off.", "This is the lowest state found from 14 collinear starts. The list's distances and energies, per Cr, are from rougher runs with fewer k-points, on the structure relaxed from parallel spins. With the full k-points, and relaxed only where that promised a gain, the best other state lies 1.1 meV per Cr higher. The gap depends on the magnetic order: on the k-points of the final runs in r²SCAN, an order with opposed spins at +1.1 meV per Cr has a gap about 0.5 eV wider than the given order's. The list leaves out further states, from +36 up.", "Without a U, the gap in r²SCAN of a compound with moments on an open d shell can be several times too narrow."]}}